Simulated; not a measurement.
{"capacitor": "A film of polar (Pca2₁) Hf₀.₅Zr₀.₅O₂ (001), 8 cation planes thick, at the polar bulk's lattice, between Si-ended WSi₂(001) electrodes, polarised upwards, with one O moved from the film's outermost layer into the electrode at the top face", "model": "It's a periodic stack at 0 K, which starts as one domain with abrupt, coherent interfaces, though the search may move their outermost anions. One slab of the electrode joins the film's top to the next image's bottom, which shorts the capacitor. The cell's area is 52.8 Å², each plane has 4 of the film's cations, and the electrodes are strained onto it. The alloy is one ordered arrangement, with the same composition in every layer, so its gap can differ from a random alloy's. Unless a change is named, the film starts stoichiometric, with each face ending in half of a plane of O, one for each outermost cation. Polarisation is counted from the cubic fluorite's, with every O kept between its two planes of cations.", "method": "Plane-wave PAW DFT in VASP 6.6.1 at 520 eV, with 4 irreducible k-points, Gaussian smearing of 0.15 eV and no spin. For each face the learned potential PET-MAD proposed structures, from a basin-hopping search of the registry and the outermost atoms' places, at one orientation of the electrode. Where it found several low ones, they were ranked by three DFT steps each, in a film of 6 cation planes whose middle was held as in the bulk. The whole stack's atoms and its third cell vector were then relaxed in r²SCAN+rVV10, with PET-MAD proposing the steps. Every other method is a single point on that structure. In that relaxed stack PET-MAD tried 12 anions to take and 24 places for the atom. After three DFT steps its best starts had 0.00 eV, 0.19 eV, 0.63 eV and 0.26 eV over the one that was relaxed in r²SCAN+rVV10, as a neutral cell. The defect repeats every 53 Å² (1.9×10¹⁴ cm⁻²), with its nearest image 7.3 Å away. A defect can trade electrons with the electrodes, and a charged one is then a sheet of charge, which can cost more than a dilute one would. No atom enters or leaves the cell. Where atoms took each other's sites, the defect is given where it ended. The emptied site is carried with the cation planes beside it. The bands' shifts are those of the electrostatic potential at the cations. A barrier is the distance from the Fermi level to the film's band edge, extrapolated to its outermost cations along the straight line of the electrostatic potential at its middle's atoms, whose slope is the field. In a polar (001) fluorite that line is fitted with a tail from each face, which falls to 31% a plane, so its field is the one that the middle would have without the faces' distortions. r²SCAN+rVV10's edges are those of a crystal that repeats the film's middle, on a Γ-centred mesh and without spin–orbit coupling. A layer's offset is null where it lacks a fifth or more of the bulk's anions. The outermost layer has the O on both sides of the outermost cations.", "known_errors": "Against measurements of which electrode takes more oxygen from Hf₀.₅Zr₀.₅O₂, three of four pairs are in the right order, which just misses our mark. TiN rightly comes before RuO₂, Mo and Pt, but W wrongly comes after Pt, by 0.3 eV (9%). Faces of nearly the same energy can have very different barriers, and the search can miss a lower one. Between HfO₂, Hf₀.₅Zr₀.₅O₂ and ZrO₂ on one electrode, beyond the usual shift between those films, 30% of the barriers differed by over 0.25 eV (14% of their mean), and the worst by 2.5 eV, which can reverse the change on switching. So such a difference may come from the face that was found, and not from the film or electrode.", "numerical_checks": "The relaxation took 5 DFT points, and left a largest force of 0.023 eV/Å. A single point with spin, repeated with a tighter tolerance as it hadn't settled, ended with no moment over 0.05 µB.", "the_film's_bulk": {"lattice": "stress-free", "atoms_in_its_cell": 12, "that_cell's_r²SCAN+rVV10_edges_A": [5.245, 5.035, 5.057], "angles_deg": [90.0, 90.0, 90.0], "gaps_eV": {"r²SCAN+rVV10": 4.59, "PBEsol": 4.03, "LDA": 3.97, "RPBE": 4.14, "TASK": 5.33, "HSE06": 5.75}, "the_polar_phase's_r²SCAN+rVV10_polarisation_across_the_film_uC_per_cm2": 54.7, "its_PBEsol_optical_permittivity": 5.22}, "the_electrodes": {"crystal": "tetragonal WSi₂", "face": "Si-ended WSi₂(001)", "r²SCAN+rVV10_bulk_a_b_c_A": [3.205, 3.205, 7.793], "principal_strains_to_fit_the_film_percent": [3.5, -0.6], "atomic_planes": 9, "atoms_in_its_first_plane": {"Si": 5}}, "energy_to_make_it_eV": {"r²SCAN+rVV10": 4.44, "PBEsol": 4.02, "LDA": 3.86, "RPBE": 4.33, "the_methods_agree_in_sign": "yes", "PBEsol_on_a_finer_k-mesh": 4.01}, "without_the_defect": {"outcome": "It stays polar, with 115% of the bulk's polarisation across its middle.", "r²SCAN+rVV10_barriers_at_the_bottom_and_top_eV": {"for_electrons": [1.43, 2.33], "for_holes": [3.2, 2.3]}, "r²SCAN+rVV10_upward_field_MV_per_cm": 5.2}, "r²SCAN+rVV10_surroundings": {"the_emptied_site": {"height_above_the_bottom_cation_plane_A": 17.73, "its_nearest_atoms_before_A": "Zr 1.99; Hf 2.09; O 2.49; O 2.57; Zr 2.59; O 2.65; Zr 2.70; O 2.93", "and_after_A": "Zr 1.97; Hf 2.11; O 2.12; O 2.35; W 2.49; Zr 2.59; O 2.61; Zr 2.81"}, "the_moved_or_added_atom": {"height_above_the_bottom_cation_plane_A": 22.29, "its_nearest_atoms_A": "Si 1.66; Si 1.83; W 2.15; Si 2.40; Si 2.63; Si 2.76", "Bader_charge_e": -1.65, "depth_past_the_electrode's_first_plane_of_metal_A": 2.56}, "electrons_that_the_electrode's_own_atoms_gain_at_the_bottom_and_top_by_Bader": [0.07, -1.12], "cation_planes_from_the_bottom": {"height_A": [0.0, 2.51, 5.04, 7.56, 10.09, 12.6, 15.11, 17.53], "cations'_offset_above_their_layer's_anions_A": [null, 0.3, 0.31, 0.31, 0.31, 0.32, 0.33, null], "that_offset_in_the_bulk_A": [0.29, 0.29, 0.29, 0.29, 0.29, 0.29, 0.29, 0.29], "states_at_the_Fermi_level_per_eV_and_cation": [0.059, 0.0032, 0.0002, 1.8e-05, 7.2e-05, 0.0011, 0.016, 0.18], "cations'_mean_Bader_charge_e": [2.54, 2.67, 2.67, 2.67, 2.67, 2.67, 2.66, 2.26], "that_offset_without_the_defect_A": [null, 0.31, 0.33, 0.33, 0.33, 0.34, 0.35, null], "the_defect's_shift_of_the_bands_against_the_Fermi_level_eV": [-0.09, -0.17, -0.25, -0.32, -0.38, -0.44, -0.47, -0.13]}}, "r²SCAN+rVV10_structure": {"formula": "O64Zr16Hf16Si30W15", "cell_A": [[5.247, 5.035, 0.0], [-5.244, 5.035, 0.0], [2.843, -0.67, 32.845]], "only_these_atoms_are_printed": "those within 4.5 Å of the defect", "the_emptied_site_x_y_z_A": [2.03, 2.06, 17.73], "atoms_x_y_z_A": "O 1.20 3.99 13.89; Zr 2.37 2.63 15.00; Hf 5.00 4.81 15.17; Hf -0.27 4.89 15.17; O -2.16 5.74 15.20; O 0.64 6.66 15.46; O 3.24 5.71 15.70; O 0.86 1.39 16.10; O -1.36 8.35 16.39; O -1.44 3.39 16.42; O 1.23 3.85 16.44; O 1.22 8.84 16.50; Zr -2.78 5.24 17.20; O -0.75 5.60 17.26; Hf 0.14 7.32 17.49; Hf -0.01 2.60 17.65; Zr 2.76 4.54 17.77; O 4.57 5.66 18.03; Si -2.03 4.61 19.67; Si -0.25 0.61 19.69; Si -1.14 7.95 19.73; Si 0.86 4.01 19.76; W -3.31 6.73 20.19; W -1.16 2.72 21.01; W 0.98 8.87 21.04; W 2.97 4.78 21.05; W -0.17 5.89 21.08; Si -2.17 4.74 22.23; O 1.71 2.10 22.29; Si 0.92 3.74 22.30; Si -1.02 7.93 22.31; Si -0.25 0.72 22.32; Si -1.15 2.79 23.62; Si -0.14 5.83 23.63; Si 0.96 8.88 23.63; Si 2.97 4.77 23.64; Si -3.26 6.83 23.89; W -2.22 4.82 24.90; W -1.16 7.84 24.92; W -0.14 0.78 24.94; W 0.89 3.82 24.96; Si -3.29 6.82 26.31"}, "run_times": ["r²SCAN+rVV10 relaxation of the film's bulk crystal in VASP (12 atoms): 974 s on 32 vCPUs (AMD EPYC).", "r²SCAN+rVV10, PBEsol, LDA, RPBE, TASK band edges of the film's bulk crystal in VASP (12 atoms): 110 s on 32 vCPUs (AMD EPYC).", "HSE06 band edges of the film's bulk crystal in VASP (12 atoms): 2,856 s on 32 vCPUs (AMD EPYC).", "r²SCAN+rVV10 Berry phases and PBEsol optical permittivity of the film's bulk crystal in VASP (12 atoms): 1,084 s on 32 vCPUs (AMD EPYC).", "r²SCAN+rVV10 relaxation of an electrode's bulk crystal in VASP (6 atoms): 1,018 s on 16 vCPUs (AMD EPYC).", "search for an interface's structure with the learned potential PET-MAD, 2 runs (93 atoms): 407 to 409 s each on 32 vCPUs (AMD EPYC, Intel Xeon).", "first relaxation of a capacitor with the learned potential PET-MAD, 8 runs (117 to 141 atoms): 15 to 32 s each on 8 vCPUs (AMD EPYC, Intel Xeon).", "r²SCAN+rVV10 relaxation of a capacitor in VASP, with steps from PET-MAD, 13 runs (117 to 141 atoms): 1,320 to 8,036 s each on 32 vCPUs (AMD EPYC, Intel Xeon).", "search for a defect's site with the learned potential PET-MAD, 3 runs (141 atoms): 205 to 297 s each on 32 vCPUs (AMD EPYC, Intel Xeon).", "r²SCAN+rVV10 single point of a capacitor in VASP, with Bader charges by critic2, 2 runs (141 atoms): 971 to 1,173 s each on 32 vCPUs (AMD EPYC, Intel Xeon).", "PBEsol, LDA, RPBE single points of a capacitor in VASP, 2 runs (141 atoms): 1,129 to 1,256 s each on 32 vCPUs (AMD EPYC).", "PBEsol single point of a capacitor in VASP, 2 runs (141 atoms): 605 to 906 s each on 32 vCPUs (AMD EPYC).", "r²SCAN+rVV10 single point of a capacitor with spin in VASP, 2 runs (141 atoms): 3,205 to 3,667 s each on 32 vCPUs (AMD EPYC, Intel Xeon).", "tighter r²SCAN+rVV10 single point of a capacitor with spin in VASP (141 atoms): 3,794 s on 32 vCPUs (Intel Xeon).", "TASK single point of a capacitor in VASP (141 atoms): 1,273 s on 32 vCPUs (AMD EPYC).", "r²SCAN+rVV10 band edges and Berry phase of a crystal that repeats the film's middle in VASP (12 atoms): 183 s on 32 vCPUs (AMD EPYC)."]}